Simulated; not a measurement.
{"material": "R-3m RbSmSe₂(10-14) on C2/m SrBi₂O₄(100)", "family": "junctions of semiconductors and insulators", "design": {"substrate": "SrBi2O4", "film": "RbSmSe2", "fit": 1}, "method": "One abrupt interface between two stoichiometric slabs in vacuum, at 0 K, with the film strained to the substrate. Indices are on the axes of each space group's standard setting. Each crystal was relaxed beforehand in r²SCAN+rVV10 in VASP. The learned potential PET-MAD ranked its faces and endings, and with D3 chose the arrangement, and but for magnetic metals and some other magnets set the film's thinning and inner displacements and each slab's far face, which DFT holds as they are. r²SCAN+rVV10 in our DFT code (PAW, 480 eV, dipole correction) relaxed up to 6 Å on each side of the interface, and the same atoms of each slab alone, for up to three pairs of endings. The values are those of the pair with the highest work of separation less the cost of its two cuts, which is the potential's less what the bare slabs gain in DFT. Band edges are those of the unstrained bulk crystals in HSE06, plus any spin–orbit shift from r²SCAN in VASP, lined up by the atoms' potentials in each slab's middle, and followed to the interface along any field there.", "check_against_measurements": {"summary": "The valence offsets were compared with published measurements on 103 pairs, whatever face was measured, and the conduction offsets on 40, many of them derived from measured gaps. They were 0.91 and 0.93 eV off (root mean square). Half of the valence offsets were within 0.38 eV, but 19 missed by over 1 eV, and the worst by 3.9 eV. Sorted afterwards, those with a face that is said to be made neutral by a partly filled plane, or with a warning of a field, did no better than predicting no change, and those with a gap of over 6 eV were about 1.2 eV off. The work and the dipole are unchecked. About a fifth of the library was added after this comparison: most of its magnets, ordered alloys and semimetals, every crystal of over 24 atoms, and those with Pr, Nd or a noble gas.", "properties": {"valence offset": {"bar": "missed, with a mean error in a change of 0.92 eV, against a bar of 0.35 and 1.76 for predicting no change", "least_change_taken_as_resolved": "0.95 eV"}, "conduction offset": {"bar": "missed, with a mean error in a change of 0.70 eV, against a bar of 0.35 and 1.42 for predicting no change", "least_change_taken_as_resolved": "0.95 eV"}}}, "known_limit": "Where our DFT code holds a lanthanide's 4f shell in the core, it uses pslibrary's PAW files with an added f projector. That projector was set by agreement with VASP, so a repeat in VASP isn't wholly independent. Our DFT code often warns that a k-mesh, which is shifted off Γ, lacks the crystal's symmetry. For 107 bulk crystals with that warning, the HSE06 gaps were within 0.1 eV of VASP's. Its effect on the slabs is untested.", "warnings": ["The 4f electrons of Sm are held in the core, as for a trivalent atom, by pslibrary's PAW files with an added f projector that was set by agreement with VASP.", "Nothing tests how far the two crystals would react in time, or whether this interface could be grown. Other faces, endings or oxygen contents can give very different values."], "substrate": {"formula": "SrBi2O4", "space_group": "C2/m", "lattice_lengths_A": [19.207, 4.337, 6.036], "face": "(100)", "cells_in_the_ending": 1, "outer_planes_before_relaxing": "BiO₂, Bi at 0.4 Å, O at 1.9 Å, O at 2.5 Å", "on_the_relaxed_bare_face": "each element's outermost atom lies at a depth of 0.0 Å for Bi, 0.3 Å for O and 3.1 Å for Sr", "hse06_gap_eV": 3.53, "r2scan_rvv10_gap_without_spin_orbit_coupling_eV": 2.99, "spin_orbit_coupling_included": true, "bare_ionisation_energy_eV": 5.39, "bare_electron_affinity_eV": 1.85}, "film": {"formula": "RbSmSe2", "space_group": "R-3m", "lattice_lengths_A": [4.289, 4.289, 23.726], "face": "(10-14)", "cells_in_the_ending": 1, "outer_planes_before_relaxing": "RbSmSe, Se at 0.4 Å", "on_the_relaxed_bare_face": "each element's outermost atom lies at a depth of 0.0 Å for Rb, 0.0 Å for Se and 0.5 Å for Sm", "note": "The lattice lengths are the unstrained crystal's, and the bare levels the strained film's.", "hse06_gap_eV": 2.51, "r2scan_rvv10_gap_without_spin_orbit_coupling_eV": 2.19, "spin_orbit_coupling_included": true, "bare_ionisation_energy_eV": 4.83, "bare_electron_affinity_eV": 2.32}, "fit": "2 cells of RbSmSe₂(10-14) on 3 of SrBi₂O₄(100), with [1-210] along [010], in 78.5 Å² and 132 atoms; the film is strained by +1.1% and −3.0% in the plane and +0.7% along its normal", "values": {"valence_offset_eV": 1.03, "conduction_offset_eV": 0.01, "work_of_separation_J_per_m2": 0.38, "shortest_distance_across_A": 2.51, "interface_dipole_eV": 0.48, "alignment": "between types I and II, as the two conduction edges are nearly level"}, "standard_errors": {}, "definitions": {"valence_offset_eV": "The film's valence edge less the substrate's.", "conduction_offset_eV": "The film's conduction edge less the substrate's.", "work_of_separation_J_per_m2": "The energy to part the interface into two relaxed slabs, with the film still strained.", "shortest_distance_across_A": "The shortest distance between an atom of the substrate and one of the film.", "interface_dipole_eV": "How far joining raises the film's levels against the substrate's, from where a common vacuum level puts them."}, "search": ["the learned potential PET-MAD, with D3's dispersion, relaxed 32 placings, and has a work of separation of 0.41 J/m² for this one", "SrBi₂O₄ ends, before relaxing and in one cell of its face, in BiO₂, Bi at 0.4 Å, O at 1.9 Å, O at 2.5 Å", "RbSmSe₂ ends, before relaxing and in one cell of its face, in RbSmSe, Se at 0.4 Å", "the potential has no spin, and was given Y in place of Sm"], "other_endings": [], "bonding": "shortest distance across 2.51 Å (Sm–O, the film's atom first); contacts within 1.17 times their covalent radii and 0.7 Å of both atoms' shortest: Sm–O 1.3 per nm² at 2.51 Å, Rb–Bi 2.5 per nm² at 3.42–3.68 Å, Sm–Bi 1.3 per nm² at 3.53 Å", "structure": {"cell_A": [[4.337, 0.0, 0.0], [0.0, 18.107, 0.0], [0.0, 0.0, 50.4]], "symbols": "Bi O O Bi O O Sr Sr O O Bi O O Bi Bi O O Bi O O Sr Sr O O Bi O O Bi Bi O O Bi O O Sr Sr O O Bi O O Bi Bi O O Bi O O Sr Sr O O Bi O O Bi Bi O O Bi O O Sr Sr O O Bi O O Bi Bi O O Bi O O Sr Sr O O Bi O O Bi Se Rb Sm Se Se Rb Sm Se Se Rb Sm Se Se Rb Sm Se Se Rb Sm Se Se Rb Sm Se Se Rb Sm Se Se Rb Sm Se Se Rb Sm Se Se Rb Sm Se Se Rb Sm Se Se Rb Sm Se", "substrate_atoms": 84, "positions_from_the_learned_potential_A": [[2.17, 3.1, 7.62], [0.0, 3.73, 7.91], [2.17, 5.21, 7.96], [4.34, 5.89, 8.04], [2.17, 2.38, 9.51], [0.0, 5.84, 10.05], [0.0, 3.43, 10.67], [2.17, 0.56, 11.2], [2.17, 4.19, 11.82], [0.0, 1.6, 12.36], [2.17, 4.11, 13.84], [0.0, 4.8, 13.98], [2.17, 0.24, 13.99], [4.34, 0.89, 14.28], [0.0, 3.79, 17.17], [2.17, 4.43, 17.45], [0.0, 5.92, 17.46], [2.17, 0.56, 17.61], [4.34, 3.08, 19.08], [2.17, 0.48, 19.62], [2.17, 4.09, 20.24], [4.33, 1.24, 20.77], [4.33, 4.8, 21.43], [2.16, 2.15, 21.96], [4.33, 4.85, 23.44], [2.17, 5.49, 23.55], [4.33, 0.98, 23.52], [2.16, 1.69, 23.92], [2.17, 9.14, 7.62], [0.0, 9.77, 7.91], [2.17, 11.25, 7.96], [4.34, 11.93, 8.04], [2.17, 8.42, 9.51], [0.0, 11.88, 10.05], [0.0, 9.46, 10.67], [2.17, 6.59, 11.2], [2.17, 10.22, 11.82], [0.0, 7.63, 12.36], [2.17, 10.15, 13.84], [0.0, 10.83, 13.98], [2.17, 6.28, 13.99], [4.34, 6.93, 14.28], [0.0, 9.82, 17.17], [2.17, 10.47, 17.45], [0.0, 11.95, 17.46], [2.17, 6.6, 17.61], [4.34, 9.12, 19.08], [2.17, 6.48, 19.62], [2.17, 10.15, 20.24], [4.34, 7.25, 20.74], [4.34, 10.92, 21.41], [2.17, 8.32, 21.92], [4.34, 10.9, 23.43], [2.17, 11.6, 23.66], [4.34, 7.0, 23.4], [2.17, 7.61, 23.81], [2.17, 15.17, 7.62], [0.0, 15.81, 7.91], [2.17, 17.28, 7.96], [4.34, 17.97, 8.04], [2.17, 14.45, 9.51], [0.0, 17.91, 10.05], [0.0, 15.5, 10.67], [2.17, 12.63, 11.2], [2.17, 16.26, 11.82], [0.0, 13.67, 12.36], [2.17, 16.18, 13.84], [0.0, 16.87, 13.98], [2.17, 12.32, 13.99], [4.34, 12.96, 14.28], [0.0, 15.86, 17.17], [2.17, 16.5, 17.45], [0.0, 17.99, 17.46], [2.17, 12.64, 17.61], [4.34, 15.15, 19.08], [2.17, 12.55, 19.62], [2.17, 16.18, 20.2], [4.34, 13.3, 20.74], [0.01, 16.99, 21.51], [2.17, 14.4, 21.85], [4.33, 16.93, 23.55], [2.16, 17.59, 24.45], [4.33, 13.08, 23.45], [2.17, 13.75, 23.76], [2.15, 10.34, 42.78], [4.32, 3.98, 42.78], [4.32, 8.59, 42.29], [2.15, 6.62, 42.31], [4.32, 8.53, 39.55], [2.15, 11.17, 39.46], [2.15, 6.56, 39.44], [4.32, 4.69, 39.23], [2.15, 6.64, 36.53], [4.32, 9.3, 36.33], [4.32, 4.77, 36.33], [2.15, 11.95, 36.13], [4.32, 4.73, 33.36], [2.15, 7.38, 33.16], [2.15, 11.91, 33.16], [4.32, 10.03, 32.96], [2.15, 12.0, 30.29], [4.32, 5.5, 30.11], [4.32, 10.11, 30.08], [2.15, 8.16, 29.99], [4.32, 10.05, 27.24], [2.15, 12.62, 26.95], [2.15, 8.11, 27.24], [4.32, 6.34, 26.84], [2.15, 1.29, 42.78], [4.32, 13.03, 42.78], [4.32, 17.64, 42.29], [2.15, 15.67, 42.31], [4.32, 17.58, 39.55], [2.15, 2.12, 39.46], [2.15, 15.62, 39.44], [4.32, 13.74, 39.23], [2.15, 15.7, 36.53], [4.32, 0.24, 36.33], [4.32, 13.82, 36.33], [2.15, 2.89, 36.13], [4.32, 13.78, 33.36], [2.15, 16.44, 33.16], [2.15, 2.85, 33.16], [4.32, 0.98, 32.96], [2.15, 2.93, 30.28], [4.33, 14.65, 29.99], [4.32, 0.99, 29.98], [2.15, 17.22, 29.78], [4.32, 1.1, 27.11], [2.15, 3.75, 26.94], [2.16, 17.23, 26.78], [4.33, 15.35, 26.67]], "relaxed_positions_A": [[2.17, 3.1, 7.62], [0.0, 3.73, 7.91], [2.17, 5.21, 7.96], [4.34, 5.89, 8.04], [2.17, 2.38, 9.51], [0.0, 5.84, 10.05], [0.0, 3.43, 10.67], [2.17, 0.56, 11.2], [2.17, 4.19, 11.82], [0.0, 1.6, 12.36], [2.17, 4.11, 13.84], [0.0, 4.8, 13.98], [2.17, 0.24, 13.99], [4.34, 0.89, 14.28], [0.0, 3.79, 17.17], [2.17, 4.43, 17.45], [0.0, 5.92, 17.46], [2.17, 0.56, 17.61], [4.34, 3.08, 19.08], [2.17, 0.49, 19.62], [2.17, 4.09, 20.26], [4.34, 1.25, 20.8], [4.34, 4.8, 21.41], [2.17, 2.17, 21.98], [4.34, 4.85, 23.43], [2.17, 5.49, 23.5], [4.33, 0.97, 23.51], [2.17, 1.65, 23.94], [2.17, 9.14, 7.62], [0.0, 9.77, 7.91], [2.17, 11.25, 7.96], [4.34, 11.93, 8.04], [2.17, 8.42, 9.51], [0.0, 11.88, 10.05], [0.0, 9.46, 10.67], [2.17, 6.59, 11.2], [2.17, 10.22, 11.82], [0.0, 7.63, 12.36], [2.17, 10.15, 13.84], [0.0, 10.83, 13.98], [2.17, 6.28, 13.99], [4.34, 6.93, 14.28], [0.0, 9.82, 17.17], [2.17, 10.47, 17.45], [0.0, 11.95, 17.46], [2.17, 6.6, 17.61], [4.34, 9.12, 19.08], [2.17, 6.49, 19.61], [2.17, 10.15, 20.24], [4.34, 7.25, 20.75], [4.34, 10.92, 21.4], [2.17, 8.33, 21.92], [4.33, 10.9, 23.42], [2.16, 11.58, 23.65], [4.33, 7.0, 23.38], [2.17, 7.6, 23.79], [2.17, 15.17, 7.62], [0.0, 15.81, 7.91], [2.17, 17.28, 7.96], [4.34, 17.97, 8.04], [2.17, 14.45, 9.51], [0.0, 17.91, 10.05], [0.0, 15.5, 10.67], [2.17, 12.63, 11.2], [2.17, 16.26, 11.82], [0.0, 13.67, 12.36], [2.17, 16.18, 13.84], [0.0, 16.87, 13.98], [2.17, 12.32, 13.99], [4.34, 12.96, 14.28], [0.0, 15.86, 17.17], [2.17, 16.5, 17.45], [0.0, 17.99, 17.46], [2.17, 12.64, 17.61], [4.34, 15.15, 19.08], [2.17, 12.56, 19.61], [2.17, 16.19, 20.21], [4.34, 13.31, 20.76], [0.0, 16.98, 21.49], [2.17, 14.39, 21.86], [4.34, 16.93, 23.54], [2.16, 17.57, 24.35], [4.35, 13.07, 23.45], [2.17, 13.73, 23.77], [2.16, 10.38, 42.9], [4.33, 4.02, 42.9], [4.32, 8.63, 42.41], [2.16, 6.66, 42.42], [4.32, 8.57, 39.66], [2.16, 11.21, 39.58], [2.16, 6.6, 39.56], [4.33, 4.73, 39.34], [2.16, 6.68, 36.65], [4.33, 9.34, 36.45], [4.33, 4.81, 36.44], [2.16, 11.99, 36.24], [4.33, 4.77, 33.48], [2.16, 7.42, 33.28], [2.16, 11.95, 33.27], [4.33, 10.07, 33.07], [2.16, 12.06, 30.34], [4.33, 5.51, 30.19], [4.33, 10.13, 30.17], [2.16, 8.13, 30.07], [4.33, 10.06, 27.23], [2.16, 12.6, 27.0], [2.16, 8.09, 27.29], [4.33, 6.26, 26.83], [2.16, 1.33, 42.9], [4.33, 13.07, 42.9], [4.32, 17.68, 42.41], [2.16, 15.71, 42.42], [4.32, 17.62, 39.66], [2.16, 2.16, 39.58], [2.16, 15.66, 39.56], [4.33, 13.78, 39.34], [2.16, 15.74, 36.65], [4.33, 0.28, 36.45], [4.33, 13.86, 36.44], [2.16, 2.93, 36.24], [4.33, 13.82, 33.48], [2.16, 16.48, 33.28], [2.16, 2.89, 33.27], [4.33, 1.02, 33.07], [2.16, 2.98, 30.32], [4.33, 14.65, 30.07], [4.33, 1.02, 30.05], [2.16, 17.18, 29.84], [4.33, 1.1, 27.1], [2.16, 3.71, 26.98], [2.16, 17.18, 26.83], [4.33, 15.27, 26.68]], "largest_force_eV_per_A": 0.138}, "notes_on_the_results": {"warnings": ["In the slab of RbSmSe₂, the elements' potentials have shifted from the bulk's by amounts that differ by 0.26 eV, and their mean places its edges."]}, "run_times": ["structure search with the learned potential PET-MAD and D3 (132 atoms): 268 s on 16 vCPUs (AMD EPYC).", "r²SCAN+rVV10 potentials and edges of a bulk crystal in our DFT code, 2 runs (4 to 14 atoms): 5 to 9 s each on 16 vCPUs (AMD EPYC).", "HSE06 band edges of a bulk crystal in our DFT code (14 atoms): 13 s on 16 vCPUs (AMD EPYC).", "HSE06 band edges of a bulk crystal in our DFT code (4 atoms): 21 s on 16 vCPUs (AMD EPYC).", "r²SCAN+rVV10 relaxation of a slab in our DFT code, 3 runs (48 to 132 atoms): 115 to 1,702 s each on 16 vCPUs (AMD EPYC, Intel Xeon).", "r²SCAN+rVV10 single point of a slab in our DFT code, 3 runs (48 to 132 atoms): 78 to 425 s each on 16 vCPUs (AMD EPYC, Intel Xeon)."]}